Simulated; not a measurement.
{"series": "Adsorption of the chlorosilanes on a free monolayer of MoS₂", "what_changes": "the number of Cl", "about": "These values are gathered from the members' own records, and the series may have further members that aren't given here. A pair of members is compared in the methods that have both. The methods disagree on it if two put it in opposite orders, each by more than any stated margin, and it's otherwise too close to tell if one is within that margin. Signs are counted likewise. A percentage is null where the mean size is within the margin. Agreement between methods doesn't show that they're right.", "quantities": [{"quantity": "adsorption energy, in eV", "methods_and_checks": ["Plane-wave PAW DFT, with one adsorbate in a periodic slab's cell. A learned potential proposed the poses, r²SCAN+rVV10 relaxed the best, and the other functionals took its lowest structure, which they relaxed again on metals and left as it was elsewhere, so another form may be lower in them. Each value is for the lowest structure found in which the adsorbate stays whole, counted from the clean slab and the free adsorbate, and is negative for binding. A member that reacted in every start, or in effect in its lowest structure, is missing. Reactions weren't searched for and no barrier was calculated, so a member with no remark on a lower product may be only metastable too. Members can also differ in their cell, as each one's coverage shows, and unlike surfaces in their slab's thickness and in how fully they're ended."], "members": [{"member": "SiH4", "note": "0.7 per nm²; no bond to the surface; its class is unchecked against measurements", "r²SCAN+rVV10": -0.18, "rev-vdW-DF2": -0.19, "RPBE-D3": -0.22, "HSE06-D3": -0.31, "ωB97M-V": -0.23}, {"member": "SiH3Cl", "note": "0.7 per nm²; no bond to the surface; its class is unchecked against measurements", "r²SCAN+rVV10": -0.26, "rev-vdW-DF2": -0.27, "RPBE-D3": -0.3, "HSE06-D3": -0.43, "ωB97M-V": -0.33}, {"member": "SiH2Cl2", "note": "0.7 per nm²; no bond to the surface; its class is unchecked against measurements", "r²SCAN+rVV10": -0.32, "rev-vdW-DF2": -0.32, "RPBE-D3": -0.36, "HSE06-D3": -0.52, "ωB97M-V": -0.4}, {"member": "SiHCl3", "note": "0.7 per nm²; no bond to the surface; its class is unchecked against measurements", "r²SCAN+rVV10": -0.36, "rev-vdW-DF2": -0.36, "RPBE-D3": -0.4, "HSE06-D3": -0.59, "ωB97M-V": -0.46}, {"member": "SiCl4", "note": "0.7 per nm²; no bond to the surface; its class is unchecked against measurements", "r²SCAN+rVV10": -0.38, "rev-vdW-DF2": -0.37, "RPBE-D3": -0.42, "HSE06-D3": -0.62, "ωB97M-V": -0.47}], "agreement": {"margin": 0.05, "all methods": {"on_each_member's_sign": {"agree": 5, "disagree": 0}, "on_each_pair's_order": {"agree": 6, "disagree": 0, "too_close_to_tell": 4}}, "rev-vdW-DF2 against r²SCAN+rVV10": {"on_each_member's_sign": {"agree": 5, "disagree": 0}, "on_each_pair's_order": {"agree": 6, "disagree": 0, "too_close_to_tell": 4}, "mean_difference": -0.002, "mean_absolute_difference_as_percent_of_the_mean_size": 2.0, "mean_absolute_difference_in_changes_between_members_as_percent_of_their_mean_size": 10.0}, "RPBE-D3 against r²SCAN+rVV10": {"on_each_member's_sign": {"agree": 5, "disagree": 0}, "on_each_pair's_order": {"agree": 8, "disagree": 0, "too_close_to_tell": 2}, "mean_difference": -0.04, "mean_absolute_difference_as_percent_of_the_mean_size": 13.3, "mean_absolute_difference_in_changes_between_members_as_percent_of_their_mean_size": 0.0}, "HSE06-D3 against r²SCAN+rVV10": {"on_each_member's_sign": {"agree": 5, "disagree": 0}, "on_each_pair's_order": {"agree": 8, "disagree": 0, "too_close_to_tell": 2}, "mean_difference": -0.194, "mean_absolute_difference_as_percent_of_the_mean_size": 64.7, "mean_absolute_difference_in_changes_between_members_as_percent_of_their_mean_size": 56.0}, "ωB97M-V against r²SCAN+rVV10": {"on_each_member's_sign": {"agree": 5, "disagree": 0}, "on_each_pair's_order": {"agree": 8, "disagree": 0, "too_close_to_tell": 2}, "mean_difference": -0.078, "mean_absolute_difference_as_percent_of_the_mean_size": 26.0, "mean_absolute_difference_in_changes_between_members_as_percent_of_their_mean_size": 24.0}}}]}